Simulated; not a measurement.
{"material": "R-3m Bi(01-12) on C2/c BiVO₄(11-1)", "family": "metals on semiconductors and insulators", "design": {"substrate": "BiVO4", "film": "Bi", "fit": 1}, "method": "One abrupt interface between two stoichiometric slabs in vacuum, at 0 K, with the film strained to the substrate. Indices are on the axes of each space group's standard setting. Each crystal was relaxed beforehand in r²SCAN+rVV10 in VASP. The learned potential PET-MAD ranked its faces and endings, and with D3 chose the arrangement, and but for magnetic metals and some other magnets set the film's thinning and inner displacements and each slab's far face, which DFT holds as they are. r²SCAN+rVV10 in our DFT code (PAW, 480 eV, dipole correction) relaxed up to 6 Å on each side of the interface, and the same atoms of each slab alone, for up to three pairs of endings. The values are those of the pair with the highest work of separation less the cost of its two cuts, which is the potential's less what the bare slabs gain in DFT. Band edges are those of the unstrained bulk crystals in HSE06, plus any spin–orbit shift, lined up by the atoms' potentials in each slab's middle, and followed to the interface along any field there. The spin–orbit shifts of BiVO₄ are HSE06's own, on that build. They're how far the whole zone's edges move, against the mean potential, when the coupling is turned on.", "check_against_measurements": {"summary": "The barriers were compared with published measurements on 249 pairs, whatever face was measured and with a pair's two barriers related by its measured gap, and were 0.45 eV off for electrons and 0.53 for holes (root mean square), with the largest misses on wide gaps. Their differences between two substrates under one metal beat predicting none, though for electrons only narrowly without the gaps of over 5 eV, but those between two metals on one substrate didn't: they were 0.44 eV off against 0.38, though 70% of those measured at 0.2 eV or more had the right sign. The works were compared with those of 62 pairs, mostly from liquid drops on ceramics or glass and then raised by 28% (the median by which the solid metals' calculated surface energies exceed their liquids' measured surface tensions), and were 0.76 J/m² too high on average, most of all on nitrides, SiC and diamond, and their differences were worse than predicting none (1.04 against 0.54 J/m²). The dipole is unchecked. Where two metals' barriers were calculated to differ by 0.65 eV or more, the measured difference was typically a third of that, so a ranking of metals is the calculation's, and may not hold in real contacts. The 25 electron barriers that were calculated at 0.6 eV or less, with 1.5 eV or more for holes, were 0.5 eV too low on average. About a fifth of the library was added after this comparison: most of its magnets, ordered alloys and semimetals, every crystal of over 24 atoms, and those with Pr, Nd or a noble gas. Eleven electron barriers with those metals, seven of them Cr's, were then 0.77 eV off, or 0.43 without Cr on BN, which was 2.2 eV too low. Three more were stopped unfinished.", "properties": {"electron barrier": {"bar": "missed, with an error in a change of substrate of 0.63 eV, against a bar of 0.40 and 1.31 for predicting no change", "least_change_taken_as_resolved": "0.65 eV"}, "hole barrier": {"bar": "missed, with an error in a change of substrate of 0.80 eV, against a bar of 0.40 and 1.71 for predicting no change", "least_change_taken_as_resolved": "0.8 eV"}}, "failed": {"a barrier's change between two metals on one substrate": "an error of 0.44 eV, against a bar of 0.40 and 0.38 for predicting no change", "work of separation": "an error in a change of 1.04 J/m², against a bar of 0.45 and 0.54 for predicting no change"}}, "known_limit": "Against measurements of liquid metals on crystals with a gap, this method's works of separation did worse than predicting no change. They are those of ideal, clean faces, and can be many times the measured ones, above all on diamond, SiC and nitrides. Our DFT code often warns that a k-mesh, which is shifted off Γ, lacks the crystal's symmetry. For 107 bulk crystals with that warning, the HSE06 gaps were within 0.1 eV of VASP's. Its effect on the slabs is untested.", "warnings": ["So thin a slab of Bi(01-12) tends to pair its four planes into two bilayers, and then lacks the bulk's interior.", "Nothing tests how far the two crystals would react in time, or whether this interface could be grown. Other faces, endings or oxygen contents can give very different values."], "caution": "Some of these results are doubtful; see the notes after them.", "substrate": {"formula": "BiVO4", "space_group": "C2/c", "lattice_lengths_A": [7.231, 11.564, 5.11], "face": "(11-1)", "cells_in_the_ending": 1, "outer_planes_before_relaxing": "BiO, O at 0.4 Å, O at 0.8 Å, VO at 1.3 Å", "on_the_relaxed_bare_face": "each element's outermost atom lies at a depth of 0.0 Å for O, 0.2 Å for Bi and 1.1 Å for V", "hse06_gap_eV": 3.01, "r2scan_rvv10_gap_without_spin_orbit_coupling_eV": 2.34, "spin_orbit_coupling_included": true, "bare_ionisation_energy_eV": 6.56, "bare_electron_affinity_eV": 3.55}, "film": {"formula": "Bi", "space_group": "R-3m", "lattice_lengths_A": [4.524, 4.524, 12.052], "face": "(01-12)", "cells_in_the_ending": 1, "outer_planes_before_relaxing": "Bi₂, Bi₂ at 3.4 Å", "note": "The lattice lengths are the unstrained crystal's, and the bare levels the strained film's.", "bare_work_function_eV": 3.95}, "fit": "3 cells of Bi(01-12) on 2 of BiVO₄(11-1), with [20-2-1] along [1-10], in 64.7 Å² and 120 atoms; the film is strained by +3.6% and −3.9% in the plane and +0.4% along its normal", "values": {"electron_barrier_eV": 0.52, "hole_barrier_eV": 2.49, "work_of_separation_J_per_m2": 0.4, "shortest_distance_across_A": 2.85, "interface_dipole_eV": -0.12}, "standard_errors": {}, "definitions": {"electron_barrier_eV": "The substrate's conduction edge less the Fermi level.", "hole_barrier_eV": "The Fermi level less the substrate's valence edge.", "work_of_separation_J_per_m2": "The energy to part the interface into two relaxed slabs, with the film still strained.", "shortest_distance_across_A": "The shortest distance between an atom of the substrate and one of the film.", "interface_dipole_eV": "How far joining raises the film's levels against the substrate's, from where a common vacuum level puts them."}, "search": ["the learned potential PET-MAD, with D3's dispersion, relaxed 32 placings, and has a work of separation of 0.50 J/m² for this one", "BiVO₄ ends, before relaxing and in one cell of its face, in BiO, O at 0.4 Å, O at 0.8 Å, VO at 1.3 Å", "Bi ends, before relaxing and in one cell of its face, in Bi₂, Bi₂ at 3.4 Å"], "other_endings": [], "bonding": "shortest distance across 2.85 Å (Bi–O, the film's atom first); contacts within 1.17 times their covalent radii and 0.7 Å of both atoms' shortest: none", "structure": {"cell_A": [[2.558, 6.322, 0.0], [-7.677, 6.322, 0.0], [0.0, 0.0, 43.2]], "symbols": "Bi O O O V O O V O O O Bi Bi O O O V O O V O O O Bi Bi O O O V O O V O O O Bi Bi O O O V O O V O O O Bi Bi O O O V O O V O O O Bi Bi O O O V O O V O O O Bi Bi O O O V O O V O O O Bi Bi O O O V O O V O O O Bi Bi Bi Bi Bi Bi Bi Bi Bi Bi Bi Bi Bi Bi Bi Bi Bi Bi Bi Bi Bi Bi Bi Bi Bi", "substrate_atoms": 96, "positions_from_the_learned_potential_A": [[-2.59, 6.33, 6.86], [0.85, 4.45, 6.64], [-0.63, 2.17, 7.04], [-0.73, 7.44, 7.49], [-0.11, 3.64, 7.71], [-1.54, 4.68, 7.99], [1.44, 6.24, 8.71], [0.03, 7.29, 8.99], [0.7, 3.41, 9.25], [-1.86, 2.37, 9.76], [-1.16, 6.7, 10.03], [-2.6, 4.57, 10.1], [-0.02, 2.01, 11.33], [1.25, 6.22, 11.47], [-0.72, 4.28, 11.68], [-3.28, 3.33, 12.1], [0.0, 5.63, 12.48], [-1.27, 6.76, 12.76], [-1.28, 1.87, 13.36], [-2.56, 3.01, 13.64], [0.73, 5.31, 14.02], [-1.83, 4.36, 14.44], [-1.27, 8.77, 14.66], [0.0, 0.35, 14.81], [0.0, 4.03, 15.98], [-1.29, 1.93, 16.13], [-0.72, 6.34, 16.35], [1.84, 5.39, 16.77], [0.0, 7.7, 17.15], [-1.27, 8.83, 17.43], [-1.29, 3.94, 18.03], [-2.56, 5.07, 18.31], [0.72, 7.38, 18.69], [-1.87, 6.44, 19.09], [1.31, 4.49, 19.33], [0.02, 2.42, 19.43], [0.04, 6.16, 20.66], [-1.37, 4.0, 20.78], [-0.73, 8.35, 21.03], [-0.74, 1.0, 21.58], [-2.58, 3.42, 21.79], [1.16, 4.49, 22.07], [-1.06, 6.04, 22.79], [0.08, 0.75, 23.1], [-1.87, 3.24, 23.32], [0.63, 2.2, 23.8], [1.68, 6.27, 24.21], [-0.0, 4.37, 23.9], [2.52, 6.33, 6.86], [-4.27, 4.45, 6.64], [-3.19, 8.49, 7.04], [-5.84, 7.44, 7.49], [-2.67, 9.96, 7.71], [-4.1, 11.0, 7.99], [-3.68, 6.24, 8.71], [-5.09, 7.29, 8.99], [-1.86, 9.73, 9.25], [-4.42, 8.69, 9.76], [-6.28, 6.7, 10.03], [-5.16, 10.89, 10.1], [-2.58, 8.34, 11.33], [-3.87, 6.22, 11.47], [-3.28, 10.6, 11.68], [-5.84, 9.65, 12.1], [-5.11, 5.63, 12.48], [-6.39, 6.76, 12.76], [-3.84, 8.2, 13.36], [-5.12, 9.33, 13.64], [-4.39, 5.31, 14.02], [-4.39, 10.68, 14.44], [-6.39, 8.77, 14.66], [-2.56, 6.67, 14.81], [-2.56, 10.36, 15.98], [-3.85, 8.25, 16.13], [-5.84, 6.34, 16.35], [-3.28, 5.39, 16.77], [-5.12, 7.7, 17.15], [-6.39, 8.83, 17.43], [-3.85, 10.26, 18.03], [-5.12, 11.39, 18.31], [-4.39, 7.38, 18.69], [-6.99, 6.44, 19.09], [-3.81, 4.48, 19.33], [-2.54, 8.74, 19.42], [-5.09, 6.15, 20.67], [-3.92, 10.33, 20.79], [-5.83, 8.35, 21.02], [-3.31, 7.31, 21.61], [-5.14, 9.74, 21.79], [-3.95, 4.5, 22.08], [-6.18, 6.04, 22.79], [-2.48, 7.06, 23.1], [-4.44, 9.56, 23.32], [-1.95, 8.49, 23.83], [-3.42, 6.24, 24.26], [-5.14, 4.36, 23.89], [-4.24, 3.85, 36.56], [-1.02, 3.15, 36.42], [-1.21, 2.87, 33.37], [-3.97, 4.22, 33.46], [-0.06, 5.76, 30.06], [-1.09, 2.9, 29.86], [-1.35, 2.58, 26.83], [-4.03, 4.03, 27.14], [0.02, 5.95, 36.56], [-4.43, 11.58, 36.42], [-4.62, 11.3, 33.37], [0.29, 6.33, 33.46], [-6.0, 7.85, 29.88], [-4.52, 11.32, 29.91], [-4.77, 11.0, 26.88], [0.18, 6.09, 27.03], [-5.95, 8.06, 36.56], [-2.72, 7.36, 36.42], [-2.91, 7.08, 33.37], [-5.68, 8.44, 33.46], [-4.3, 3.65, 30.14], [-2.81, 7.15, 29.89], [-3.02, 6.86, 26.74], [-5.82, 8.15, 26.82]], "relaxed_positions_A": [[-2.59, 6.33, 6.86], [0.85, 4.45, 6.64], [-0.63, 2.17, 7.04], [-0.73, 7.44, 7.49], [-0.11, 3.64, 7.71], [-1.54, 4.68, 7.99], [1.44, 6.24, 8.71], [0.03, 7.29, 8.99], [0.7, 3.41, 9.25], [-1.86, 2.37, 9.76], [-1.16, 6.7, 10.03], [-2.6, 4.57, 10.1], [-0.02, 2.01, 11.33], [1.25, 6.22, 11.47], [-0.72, 4.28, 11.68], [-3.28, 3.33, 12.1], [0.0, 5.63, 12.48], [-1.27, 6.76, 12.76], [-1.28, 1.87, 13.36], [-2.56, 3.01, 13.64], [0.73, 5.31, 14.02], [-1.83, 4.36, 14.44], [-1.27, 8.77, 14.66], [0.0, 0.35, 14.81], [0.0, 4.03, 15.98], [-1.29, 1.93, 16.13], [-0.72, 6.34, 16.35], [1.84, 5.39, 16.77], [0.0, 7.7, 17.15], [-1.27, 8.83, 17.43], [-1.29, 3.94, 18.03], [-2.56, 5.07, 18.31], [0.72, 7.38, 18.69], [-1.87, 6.45, 19.08], [1.31, 4.49, 19.34], [0.01, 2.4, 19.46], [0.04, 6.15, 20.68], [-1.38, 4.0, 20.78], [-0.73, 8.34, 21.03], [-0.74, 1.0, 21.54], [-2.59, 3.42, 21.8], [1.13, 4.48, 22.08], [-1.06, 6.03, 22.79], [0.08, 0.76, 23.07], [-1.86, 3.26, 23.32], [0.61, 2.21, 23.78], [1.66, 6.29, 24.16], [0.0, 4.39, 23.93], [2.52, 6.33, 6.86], [-4.27, 4.45, 6.64], [-3.19, 8.49, 7.04], [-5.84, 7.44, 7.49], [-2.67, 9.96, 7.71], [-4.1, 11.0, 7.99], [-3.68, 6.24, 8.71], [-5.09, 7.29, 8.99], [-1.86, 9.73, 9.25], [-4.42, 8.69, 9.76], [-6.28, 6.7, 10.03], [-5.16, 10.89, 10.1], [-2.58, 8.34, 11.33], [-3.87, 6.22, 11.47], [-3.28, 10.6, 11.68], [-5.84, 9.65, 12.1], [-5.11, 5.63, 12.48], [-6.39, 6.76, 12.76], [-3.84, 8.2, 13.36], [-5.12, 9.33, 13.64], [-4.39, 5.31, 14.02], [-4.39, 10.68, 14.44], [-6.39, 8.77, 14.66], [-2.56, 6.67, 14.81], [-2.56, 10.36, 15.98], [-3.85, 8.25, 16.13], [-5.84, 6.34, 16.35], [-3.28, 5.39, 16.77], [-5.12, 7.7, 17.15], [-6.39, 8.83, 17.43], [-3.85, 10.26, 18.03], [-5.12, 11.39, 18.31], [-4.39, 7.38, 18.69], [-6.98, 6.45, 19.08], [-3.81, 4.49, 19.33], [-2.55, 8.72, 19.46], [-5.09, 6.14, 20.68], [-3.94, 10.32, 20.79], [-5.84, 8.34, 21.02], [-3.29, 7.31, 21.53], [-5.16, 9.73, 21.8], [-3.97, 4.49, 22.07], [-6.19, 6.04, 22.79], [-2.48, 7.07, 23.06], [-4.44, 9.55, 23.31], [-1.96, 8.52, 23.78], [-3.46, 6.28, 24.15], [-5.13, 4.37, 23.92], [-4.32, 3.6, 36.61], [-1.09, 2.9, 36.47], [-1.28, 2.62, 33.42], [-4.05, 3.97, 33.51], [0.01, 5.79, 30.13], [-1.06, 2.97, 29.96], [-1.27, 2.63, 26.89], [-3.97, 4.09, 27.18], [-0.05, 5.7, 36.61], [-4.51, 11.33, 36.47], [-4.69, 11.05, 33.42], [0.21, 6.08, 33.51], [-5.95, 7.9, 30.06], [-4.48, 11.39, 29.98], [-4.71, 11.04, 26.9], [0.24, 6.18, 27.07], [-6.02, 7.81, 36.61], [-2.8, 7.11, 36.47], [-2.99, 6.83, 33.42], [-5.76, 8.19, 33.51], [-4.26, 3.69, 30.21], [-2.78, 7.19, 30.0], [-2.95, 6.89, 26.9], [-5.74, 8.23, 26.96]], "largest_force_eV_per_A": 0.039}, "notes_on_the_results": {"warnings": ["Bi has few states at its Fermi level, which its faces, strain or doping can therefore move, and it's calculated without spin–orbit coupling.", "The comparison with measurements had no search of the whole zone, and took every spin–orbit shift from r²SCAN, so it doesn't test how the edges of BiVO₄ are found here."]}, "run_times": ["structure search with the learned potential PET-MAD and D3 (120 atoms): 539 s on 16 vCPUs (AMD EPYC).", "r²SCAN+rVV10 potentials and edges of a bulk crystal in our DFT code (12 atoms): 7 s on 16 vCPUs (AMD EPYC).", "HSE06 band edges of a bulk crystal in our DFT code (12 atoms): 14 s on 16 vCPUs (AMD EPYC).", "r²SCAN+rVV10 relaxation of a slab in our DFT code, 3 runs (24 to 120 atoms): 40 to 503 s each on 16 vCPUs (AMD EPYC, Intel Xeon).", "r²SCAN+rVV10 single point of a slab in our DFT code, 2 runs (96 to 120 atoms): 183 to 430 s each on 60 vCPUs (Intel Xeon).", "r²SCAN+rVV10 single point of a slab in our DFT code (24 atoms): 60 s on 16 vCPUs (AMD EPYC).", "HSE06 band edges of BiVO₄, at listed points and over the zone, in our DFT code (12 atoms): 19 s on 16 vCPUs (AMD EPYC).", "HSE06 band edges of BiVO₄ over the zone, without and with spin–orbit coupling, each started from r²SCAN, in our DFT code (12 atoms): 292 s on 16 vCPUs (Intel Xeon)."]}